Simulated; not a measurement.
{"property": "segregation of a dopant, solute or vacancy to a planar fault", "host": "W", "host_structure": "bcc", "fault": "top of the slip by 1/2[1 1 -1] on (1 1 2)", "guest": "Nb on a site of W", "series": ["Guests on sites of W at the top of the slip by 1/2[1 1 -1] on (1 1 2) in bcc W"], "definition": "A segregation energy is that of the cell with the guest at a site, less that with it at the reference, 11.1 Å from the fault's middle. A negative one means that the fault binds the guest. The crystal has slipped by 0.43 of the vector, where its energy is highest, so a negative one lowers the barrier to slip.", "method": "r²SCAN, with plane waves and PAW, in a fixed periodic cell of 102 sites, in which the faults lie 22 Å apart and the guest 9.0 Å from its images. The learned potential PET-MAD, which knows no charge, relaxed 15 starts, with the guest or its neighbours pushed off each site. r²SCAN relaxed every atom, from each ideal site, keeping each start's symmetry, with each atomic plane's centre held sideways. The plane waves faded out smoothly about a cutoff of 330 eV, with Gaussian smearing of 0.2 eV, and energies are taken to zero width. It was relaxed on 4×4×1 k-points, and its energy is on 7×7×2. The DFT code's search for lower electronic states ran on each final structure, on the coarser mesh, and included magnetic ones. PBEsol and RPBE repeated the main sites as single points on r²SCAN's structures, at 330 and 330 eV. The structures were scaled by 0.995 for PBEsol and 1.009 for RPBE, which brings the pure host to that functional's own volume. There is no spin–orbit coupling, and no vibration or temperature. Neighbours are listed out to 3.35 Å, or to 1.22 times the nearest one's distance if that is more.", "known_errors": "These segregation energies haven't been checked against measurements. Wider or longer cells, or denser k-meshes, moved the energies of ten substitutional solutes in nonmagnetic elemental metals by 0.005 eV (5%) on average, and at most by 0.02. Larger cells weren't tried in compounds. A search with three times the starts and no symmetry changed one of 13 cases drawn at random, none of them an interstitial, by over 0.01 eV. That was Ni in TiN, by 0.06, which can leave its site in several directions. A metal's expansion is an estimate, corrected by the finer mesh's stress and a guessed stiffness, and can differ by 0.05 Å from its relaxed structure's.", "segregation_energy_on_the_site_nearest_the_fault's_middle_eV": {"r2SCAN": -0.037, "PBEsol": 0.02, "RPBE": 0.01}, "agreement": "The methods disagree on the sign. They span 0.057, or 255% of their mean size.", "sites": [{"height_ang": -0.75, "segregation_energy_eV": {"r2SCAN": -0.037, "PBEsol": 0.02, "RPBE": 0.01}, "r2SCAN": {"without_the_guest": {"neighbours_ang": "2 W at 2.713, 5 W at 2.743, 1 W at 2.869, 3 W at 3.168", "bader_charge_e": -0.03}, "neighbours_ang": "2 W at 2.746, 2 W at 2.779, 1 W at 2.793, 1 W at 2.820, 1 W at 2.829, 1 W at 2.861, 2 W at 3.187, 1 W at 3.207", "move_off_the_site_ang": 0.05, "bader_charge_e": 0.79, "segregation_on_the_coarser_mesh_eV": -0.049}}, {"height_ang": -2.04, "segregation_energy_eV": {"r2SCAN": 0.03, "PBEsol": 0.06, "RPBE": 0.052}, "r2SCAN": {"without_the_guest": {"neighbours_ang": "1 W at 2.736, 4 W at 2.743, 2 W at 2.747, 1 W at 2.869, 1 W at 3.162, 4 W at 3.169", "bader_charge_e": 0.03}, "neighbours_ang": "1 W at 2.753, 4 W at 2.768, 2 W at 2.780, 1 W at 2.877, 2 W at 3.163, 1 W at 3.180, 2 W at 3.192", "move_off_the_site_ang": 0.03, "bader_charge_e": 0.84, "segregation_on_the_coarser_mesh_eV": 0.018}}, {"height_ang": -3.34, "segregation_energy_eV": {"r2SCAN": 0.049}, "r2SCAN": {"without_the_guest": {"neighbours_ang": "1 W at 2.732, 2 W at 2.738, 5 W at 2.745, 1 W at 3.158, 2 W at 3.163, 3 W at 3.170", "bader_charge_e": 0.01}, "neighbours_ang": "3 W at 2.755, 4 W at 2.760, 1 W at 2.762, 3 W at 3.172, 3 W at 3.180", "move_off_the_site_ang": 0.0, "bader_charge_e": 0.83, "segregation_on_the_coarser_mesh_eV": 0.036}}, {"height_ang": -9.8, "segregation_energy_eV": {"r2SCAN": -0.007}, "r2SCAN": {"without_the_guest": {"neighbours_ang": "8 W at 2.744, 6 W at 3.169", "bader_charge_e": 0.0}, "neighbours_ang": "8 W at 2.760, 6 W at 3.177", "move_off_the_site_ang": 0.0, "bader_charge_e": 0.84, "segregation_on_the_coarser_mesh_eV": -0.009}}, {"height_ang": -11.09, "role": "the reference", "stands_at_eV": 0.0, "r2SCAN": {"without_the_guest": {"neighbours_ang": "8 W at 2.744, 6 W at 3.169", "bader_charge_e": 0.0}, "neighbours_ang": "8 W at 2.760, 6 W at 3.177", "move_off_the_site_ang": 0.0, "bader_charge_e": 0.84}}], "relaxation_volume_at_the_reference_from_the_cell's_pressure_r2SCAN_ang3": 1.7, "clean_fault_r2SCAN": {"energy_mJ_per_m2": 2019, "expansion_along_the_normal_ang": 0.19, "volume_for_each_site_ang3": 16.05}, "perfect_crystal_r2SCAN": {"space_group": "Im-3m (229)", "unstrained_cell_to_which_the_indices_refer": {"a_ang": 3.169, "b_ang": 3.169, "c_ang": 3.169, "alpha": 90.0, "beta": 90.0, "gamma": 90.0}, "bulk_modulus_at_fixed_shape_and_sites_GPa": 319}, "structures_r2SCAN": {"about": "The atoms are those nearest the guest, in Å from it, with z along the fault's normal.", "cell_ang": [[0.0, -8.963, 0.0], [8.233, 4.482, 0.0], [0.65, -2.241, 22.181]], "at_a_height_of_-0.75_ang": ["Nb 0.000 0.000 0.000", "W -0.267 2.295 1.485", "W -0.265 -2.294 1.486", "W -0.922 -2.252 -1.341", "W -0.922 2.254 -1.341", "W 0.917 0.001 -2.639", "W 2.819 0.002 -0.055", "W -2.829 0.001 -0.058", "W 0.643 0.001 2.788", "W 1.833 -2.234 -1.342", "W 1.834 2.236 -1.343", "W -1.833 0.001 -2.631", "W -2.084 0.001 2.742", "W 2.464 -2.233 1.459", "W 2.466 2.236 1.458", "W -2.995 -2.241 1.458", "W -2.999 2.243 1.458", "W 3.391 0.001 2.749", "W 0.003 4.482 -0.065", "W -3.659 -2.237 -1.345", "W -3.658 2.239 -1.345", "W -0.001 -2.238 -3.920", "W -0.001 2.240 -3.920", "W 3.666 0.001 -2.645", "W -1.184 -2.244 4.061", "W -1.183 2.247 4.060", "W 1.567 -2.241 4.059", "W 1.567 2.243 4.058"], "at_the_reference": ["Nb 0.000 0.000 0.000", "W 2.759 0.000 0.001", "W -2.759 0.000 -0.001", "W 0.917 0.000 -2.603", "W -0.917 0.000 2.603", "W 0.920 2.254 1.302", "W -0.920 -2.254 -1.302", "W 0.920 -2.254 1.302", "W -0.920 2.254 -1.302", "W 1.834 -2.245 -1.298", "W -1.834 2.245 1.298", "W 1.834 2.245 -1.298", "W -1.834 -2.245 1.298", "W 1.834 0.000 2.595", "W -1.834 0.000 -2.595", "W 0.000 4.482 0.000", "W 3.659 -2.241 1.297", "W -3.659 2.241 -1.297", "W 3.659 2.241 1.297", "W -3.659 -2.241 -1.297", "W -3.660 0.000 2.591", "W 3.660 0.000 -2.591", "W 0.000 -2.243 -3.886", "W 0.000 2.243 3.886", "W 0.000 2.243 -3.886", "W 0.000 -2.243 3.886"]}, "run_times": ["r²SCAN relaxation of the perfect crystal, in the DFT code (1 atoms): 11 s on 8 vCPUs (AMD EPYC).", "r²SCAN single points of the perfect crystal, in the DFT code (17 atoms): 306 s on 8 vCPUs (AMD EPYC).", "r²SCAN relaxations and single points along a slip, in the DFT code, 2 runs (17 atoms): 165 to 1,400 s each on 16 vCPUs (AMD EPYC).", "a search of a guest's sites and forms on the learned potential PET-MAD (102 atoms): 24 s on 16 vCPUs (Intel Xeon).", "r²SCAN runs of the wide cell without a guest, in the DFT code, 2 runs (102 atoms): 144 to 457 s each on 16 vCPUs (AMD EPYC, Intel Xeon).", "r²SCAN relaxation and single point of a guest at one site, in the DFT code, 5 runs (102 atoms): 1,225 to 2,076 s each on 16 vCPUs (AMD EPYC, AMD EPYC 9755, Intel Xeon).", "PBEsol search for the perfect crystal's volume, in the DFT code (1 atoms): 5 s on 8 vCPUs (AMD EPYC).", "PBEsol single points on r²SCAN's structures, in the DFT code, 3 runs (102 atoms): 505 to 958 s each on 16 vCPUs (AMD EPYC, Intel Xeon).", "RPBE search for the perfect crystal's volume, in the DFT code (1 atoms): 5 s on 8 vCPUs (AMD EPYC).", "RPBE single points on r²SCAN's structures, in the DFT code, 3 runs (102 atoms): 691 to 888 s each on 16 vCPUs (AMD EPYC 9755, Intel Xeon 6975P-C)."]}